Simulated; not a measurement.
{"series": "Single impacts of Ar at 50 eV on bare monoclinic HfO₂(-111), at 30° from the normal", "what_changes": "the aim, and with it the azimuth", "about": "These values are gathered from the members' own records, and the series may have further members that aren't given here. A pair of members is compared in the methods that have both. The methods disagree on it if two put it in opposite orders, each by more than any stated margin, and it's otherwise too close to tell if one is within that margin. Signs are counted likewise. A percentage is null where the mean size is within the margin. Agreement between methods doesn't show that they're right.", "quantities": [{"quantity": "the share of its energy that the projectile takes away, in %", "methods_and_checks": ["Each value is from one trajectory of a neutral atom into a slab at rest, by Born–Oppenheimer dynamics in VASP in the functional that is named. It hasn't been checked against measurements. The periodic cells are small, which can change what leaves and the damage. Such cells were tested against much larger ones with Ar, on a learned potential. Where either cell lost an atom off its top, both lost as many in about 70%. The counts of broken bonds differed by 28% of their mean. Bonds are judged by distance."], "members": [{"member": "point 1 of an evenly scattered sequence", "note": "In r²SCAN: The Ar is reflected, and keeps 23.87 eV (47.7% of its energy). Nothing else leaves within 323 fs. Once relaxed, atoms of the slab that have moved by over 1 Å: 1 Hf (it began 1.2 Å beneath the host's top). The furthest move is 2.04 Å. Bonds between its remaining atoms that are broken: 3 Hf–O. New ones: 3 Hf–O (2.24 to 2.35 Å).", "r²SCAN": 47.7}, {"member": "point 2 of an evenly scattered sequence", "note": "In r²SCAN: The Ar is reflected, and keeps 26.91 eV (53.8% of its energy). Nothing else leaves within 390 fs. No bond is left broken or new.", "r²SCAN": 53.8}]}, {"quantity": "the projectile's greatest depth beneath the host's highest atom, in Å", "methods_and_checks": ["Each value is from one trajectory of a neutral atom into a slab at rest, by Born–Oppenheimer dynamics in VASP in the functional that is named. It hasn't been checked against measurements."], "members": [{"member": "point 1 of an evenly scattered sequence", "r²SCAN": -0.03}, {"member": "point 2 of an evenly scattered sequence", "r²SCAN": 0.11}]}, {"quantity": "the greatest kinetic energy of any of the slab's atoms, in eV", "methods_and_checks": ["Each value is from one trajectory of a neutral atom into a slab at rest, by Born–Oppenheimer dynamics in VASP in the functional that is named. It hasn't been checked against measurements."], "members": [{"member": "point 1 of an evenly scattered sequence", "r²SCAN": 19.18}, {"member": "point 2 of an evenly scattered sequence", "r²SCAN": 17.78}]}, {"quantity": "the potential energy at the step with the greatest force on the projectile, in eV", "methods_and_checks": ["Single points in VASP on structures from one r²SCAN trajectory for each member, counted from the slab at rest and the projectile far away. All the methods share those structures, and what an impact leaves is partly chance, so their agreement doesn't make a jump between members a trend. No such energy has been checked against a measurement."], "members": [{"member": "point 1 of an evenly scattered sequence", "r²SCAN": 37.02, "r²SCAN+rVV10": 36.83, "PBEsol": 35.92, "RPBE": 37.85}, {"member": "point 2 of an evenly scattered sequence", "r²SCAN": 35.11, "r²SCAN+rVV10": 34.91, "PBEsol": 34.06, "RPBE": 35.9}], "agreement": {"margin": 0.2, "all methods": {"on_each_member's_sign": {"agree": 2, "disagree": 0}, "on_each_pair's_order": {"agree": 1, "disagree": 0}}, "r²SCAN+rVV10 against r²SCAN": {"on_each_member's_sign": {"agree": 2, "disagree": 0}, "on_each_pair's_order": {"agree": 1, "disagree": 0}, "mean_difference": -0.195, "mean_absolute_difference_as_percent_of_the_mean_size": 0.5, "mean_absolute_difference_in_changes_between_members_as_percent_of_their_mean_size": 0.5}, "PBEsol against r²SCAN": {"on_each_member's_sign": {"agree": 2, "disagree": 0}, "on_each_pair's_order": {"agree": 1, "disagree": 0}, "mean_difference": -1.07, "mean_absolute_difference_as_percent_of_the_mean_size": 3.0, "mean_absolute_difference_in_changes_between_members_as_percent_of_their_mean_size": 2.6}, "RPBE against r²SCAN": {"on_each_member's_sign": {"agree": 2, "disagree": 0}, "on_each_pair's_order": {"agree": 1, "disagree": 0}, "mean_difference": 0.81, "mean_absolute_difference_as_percent_of_the_mean_size": 2.2, "mean_absolute_difference_in_changes_between_members_as_percent_of_their_mean_size": 2.1}}}]}